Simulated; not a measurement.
{"series": "Y in place of W at the dislocations of W", "what_changes": "the dislocation", "about": "These values are gathered from the members' own records, and the series may have further members that aren't given here. A pair of members is compared in the methods that have both. The methods disagree on it if two put it in opposite orders, each by more than any stated margin, and it's otherwise too close to tell if one is within that margin. Signs are counted likewise. A percentage is null where the mean size is within the margin. Agreement between methods doesn't show that they're right.", "quantities": [{"quantity": "the binding energy at the best place found, in eV (positive for attraction)", "methods_and_checks": ["Plane-wave PAW DFT, on periodic arrays of dislocations 1 to 4 nm apart. PBEsol relaxed the structures, or RPBE those of Fe, Co and Ni, and the other methods are single points. This kind of calculation narrowly missed its check against measurements. r²SCAN gave 9 of 13 bindings within a factor of 1.5 (median error 18%), while H in Al, N in Fe, O in Ta and Ag in Al were 36 to 70% too weak. Differences between like cases had 13 of 16 signs right, but a median error of 53%, where 50% was allowed. That covers only the hosts Al, Fe, Ni, Cu, Ag, Ta and W."], "members": [{"member": "1/2⟨111⟩ 71° mixed dislocation", "PBEsol": 1.64, "r²SCAN": 1.83, "RPBE": 1.66}, {"member": "1/2⟨111⟩ edge dislocation", "PBEsol": 2.13, "r²SCAN": 2.48, "RPBE": 2.21}, {"member": "1/2⟨111⟩ screw dislocation", "PBEsol": 0.46, "RPBE": 0.46}, {"member": "⟨100⟩ edge dislocation", "PBEsol": 2.92, "r²SCAN": 3.2, "RPBE": 2.89}]}]}